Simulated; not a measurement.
{"material": "Pm-3m SrMg(110) on P4/nmm LiOH(001)", "family": "metals on semiconductors and insulators", "design": {"substrate": "LiOH", "film": "SrMg", "fit": 1}, "method": "One abrupt interface between two stoichiometric slabs in vacuum, at 0 K, with the film strained to the substrate. Indices are on the axes of each space group's standard setting. Each crystal was relaxed beforehand in r²SCAN+rVV10 in VASP. The learned potential PET-MAD ranked its faces and endings, and with D3 chose the arrangement, and but for magnetic metals and some other magnets set the film's thinning and inner displacements and each slab's far face, which DFT holds as they are. r²SCAN+rVV10 in our DFT code (PAW, 480 eV, dipole correction) relaxed up to 6 Å on each side of the interface, and the same atoms of each slab alone, for up to three pairs of endings. The values are those of the pair with the highest work of separation less the cost of its two cuts, which is the potential's less what the bare slabs gain in DFT. Band edges are those of the unstrained bulk crystals in HSE06, plus any spin–orbit shift from r²SCAN in VASP, lined up by the atoms' potentials in each slab's middle, and followed to the interface along any field there.", "check_against_measurements": {"summary": "The barriers were compared with published measurements on 249 pairs, whatever face was measured and with a pair's two barriers related by its measured gap, and were 0.45 eV off for electrons and 0.53 for holes (root mean square), with the largest misses on wide gaps. Their differences between two substrates under one metal beat predicting none, though for electrons only narrowly without the gaps of over 5 eV, but those between two metals on one substrate didn't: they were 0.44 eV off against 0.38, though 70% of those measured at 0.2 eV or more had the right sign. The works were compared with those of 62 pairs, mostly from liquid drops on ceramics or glass and then raised by 28% (the median by which the solid metals' calculated surface energies exceed their liquids' measured surface tensions), and were 0.76 J/m² too high on average, most of all on nitrides, SiC and diamond, and their differences were worse than predicting none (1.04 against 0.54 J/m²). The dipole is unchecked. Where two metals' barriers were calculated to differ by 0.65 eV or more, the measured difference was typically a third of that, so a ranking of metals is the calculation's, and may not hold in real contacts. The 25 electron barriers that were calculated at 0.6 eV or less, with 1.5 eV or more for holes, were 0.5 eV too low on average. About a fifth of the library was added after this comparison: most of its magnets, ordered alloys and semimetals, every crystal of over 24 atoms, and those with Pr, Nd or a noble gas. Eleven electron barriers with those metals, seven of them Cr's, were then 0.77 eV off, or 0.43 without Cr on BN, which was 2.2 eV too low. Three more were stopped unfinished.", "properties": {"electron barrier": {"bar": "missed, with an error in a change of substrate of 0.63 eV, against a bar of 0.40 and 1.31 for predicting no change", "least_change_taken_as_resolved": "0.65 eV"}, "hole barrier": {"bar": "missed, with an error in a change of substrate of 0.80 eV, against a bar of 0.40 and 1.71 for predicting no change", "least_change_taken_as_resolved": "0.8 eV"}}, "failed": {"a barrier's change between two metals on one substrate": "an error of 0.44 eV, against a bar of 0.40 and 0.38 for predicting no change", "work of separation": "an error in a change of 1.04 J/m², against a bar of 0.45 and 0.54 for predicting no change"}}, "known_limit": "Against measurements of liquid metals on crystals with a gap, this method's works of separation did worse than predicting no change. They are those of ideal, clean faces, and can be many times the measured ones, above all on diamond, SiC and nitrides.", "warnings": ["Nothing tests how far the two crystals would react in time, or whether this interface could be grown. Other faces, endings or oxygen contents can give very different values."], "caution": "Some of these results are doubtful; see the notes after them.", "substrate": {"formula": "LiOH", "space_group": "P4/nmm", "lattice_lengths_A": [3.505, 3.505, 4.086], "face": "(001)", "cells_in_the_ending": 1, "outer_planes_before_relaxing": "H, O at 1.0 Å, Li₂ at 1.8 Å, O at 2.6 Å", "on_the_relaxed_bare_face": "each element's outermost atom lies at a depth of 0.0 Å for H, 1.0 Å for O and 1.8 Å for Li", "hse06_gap_eV": 6.19, "r2scan_rvv10_gap_without_spin_orbit_coupling_eV": 4.93, "spin_orbit_coupling_included": false, "bare_ionisation_energy_eV": 6.0, "bare_electron_affinity_eV": -0.19}, "film": {"formula": "SrMg", "space_group": "Pm-3m", "lattice_lengths_A": [4.179, 4.179, 4.179], "face": "(110)", "cells_in_the_ending": 1, "outer_planes_before_relaxing": "SrMg, SrMg at 3.0 Å", "on_the_relaxed_bare_face": "each element's outermost atom lies at a depth of 0.0 Å for Sr and 0.4 Å for Mg", "note": "The lattice lengths are the unstrained crystal's, and the bare levels the strained film's.", "bare_work_function_eV": 2.93}, "fit": "3 cells of SrMg(110) on 6 of LiOH(001), with [1-11] along [100], in 73.7 Å² and 204 atoms; the film is strained by +2.7% and −3.2% in the plane and −0.5% along its normal", "values": {"electron_barrier_eV": 0.71, "hole_barrier_eV": 5.48, "work_of_separation_J_per_m2": 0.4, "shortest_distance_across_A": 2.61, "interface_dipole_eV": 2.4}, "standard_errors": {}, "definitions": {"electron_barrier_eV": "The substrate's conduction edge less the Fermi level.", "hole_barrier_eV": "The Fermi level less the substrate's valence edge.", "work_of_separation_J_per_m2": "The energy to part the interface into two relaxed slabs, with the film still strained.", "shortest_distance_across_A": "The shortest distance between an atom of the substrate and one of the film.", "interface_dipole_eV": "How far joining raises the film's levels against the substrate's, from where a common vacuum level puts them."}, "search": ["the learned potential PET-MAD, with D3's dispersion, relaxed 32 placings, and has a work of separation of 0.63 J/m² for this one", "LiOH ends, before relaxing and in one cell of its face, in H, O at 1.0 Å, Li₂ at 1.8 Å, O at 2.6 Å", "SrMg ends, before relaxing and in one cell of its face, in SrMg, SrMg at 3.0 Å"], "other_endings": [], "bonding": "shortest distance across 2.61 Å (Sr–H, the film's atom first); contacts within 1.17 times their covalent radii and 0.7 Å of both atoms' shortest: Sr–H 1.4 per nm² at 2.61 Å, Sr–O 6.8 per nm² at 2.80–3.02 Å, Sr–Li 4.1 per nm² at 3.21–3.36 Å", "structure": {"cell_A": [[7.009, 0.0, 0.0], [0.0, 10.514, 0.0], [0.0, 0.0, 44.8]], "symbols": "H O Li Li O H H O Li Li O H H O Li Li O H H O Li Li O H H O Li Li O H H O Li Li O H H O Li Li O H H O Li Li O H H O Li Li O H H O Li Li O H H O Li Li O H H O Li Li O H H O Li Li O H H O Li Li O H H O Li Li O H H O Li Li O H H O Li Li O H H O Li Li O H H O Li Li O H H O Li Li O H H O Li Li O H H O Li Li O H H O Li Li O H H O Li Li O H H O Li Li O H H O Li Li O H H O Li Li O H H O Li Li O H H O Li Li O H H O Li Li O H Sr Mg Sr Mg Sr Mg Sr Mg Sr Mg Sr Mg Sr Mg Sr Mg Sr Mg Sr Mg Sr Mg Sr Mg", "substrate_atoms": 180, "positions_from_the_learned_potential_A": [[7.01, 1.74, 7.17], [0.0, 1.75, 8.13], [0.0, 10.51, 8.97], [1.75, 1.75, 8.97], [1.76, 10.51, 9.81], [1.74, 10.5, 10.77], [7.0, 1.75, 11.25], [0.0, 1.75, 12.21], [0.0, 0.0, 13.05], [1.75, 1.75, 13.05], [1.75, 0.0, 13.89], [1.75, 0.0, 14.86], [0.0, 1.75, 15.33], [0.0, 1.75, 16.3], [0.0, 0.0, 17.14], [1.75, 1.75, 17.14], [1.75, 0.0, 17.98], [1.75, 0.0, 18.94], [0.0, 1.75, 19.42], [0.0, 1.75, 20.38], [0.0, 0.0, 21.23], [1.75, 1.75, 21.23], [1.75, 0.0, 22.07], [1.29, 10.5, 22.91], [6.91, 1.89, 23.41], [6.98, 1.78, 24.37], [0.05, 10.51, 25.17], [1.8, 1.79, 24.96], [1.87, 0.03, 25.64], [2.13, 0.04, 26.58], [7.01, 5.25, 7.17], [0.0, 5.25, 8.13], [0.0, 3.5, 8.97], [1.75, 5.25, 8.97], [1.76, 3.5, 9.81], [1.74, 3.49, 10.77], [7.0, 5.25, 11.25], [0.0, 5.26, 12.21], [0.0, 3.5, 13.05], [1.75, 5.26, 13.05], [1.75, 3.5, 13.89], [1.75, 3.5, 14.86], [0.0, 5.26, 15.33], [0.0, 5.26, 16.3], [0.0, 3.5, 17.14], [1.75, 5.26, 17.14], [1.75, 3.5, 17.98], [1.75, 3.5, 18.94], [0.0, 5.26, 19.42], [0.0, 5.26, 20.38], [0.0, 3.5, 21.23], [1.75, 5.26, 21.23], [1.75, 3.5, 22.07], [1.77, 3.52, 23.03], [6.99, 5.36, 23.53], [7.0, 5.3, 24.49], [0.02, 3.52, 25.24], [1.78, 5.27, 25.13], [1.79, 3.59, 26.13], [1.92, 2.97, 26.88], [7.01, 8.75, 7.17], [0.0, 8.76, 8.13], [0.0, 7.01, 8.97], [1.75, 8.76, 8.97], [1.76, 7.01, 9.81], [1.74, 7.0, 10.77], [7.0, 8.76, 11.25], [0.0, 8.76, 12.21], [0.0, 7.01, 13.05], [1.75, 8.76, 13.05], [1.75, 7.01, 13.89], [1.75, 7.01, 14.86], [0.0, 8.76, 15.33], [0.0, 8.76, 16.3], [0.0, 7.01, 17.14], [1.75, 8.76, 17.14], [1.75, 7.01, 17.98], [1.75, 7.01, 18.94], [0.0, 8.76, 19.42], [0.0, 8.76, 20.38], [0.0, 7.01, 21.23], [1.75, 8.76, 21.23], [1.75, 7.01, 22.07], [1.76, 7.02, 23.03], [6.91, 8.58, 23.49], [6.97, 8.73, 24.44], [7.0, 7.04, 25.4], [1.8, 8.74, 25.06], [1.81, 6.89, 26.2], [1.72, 7.5, 26.97], [3.5, 1.74, 7.17], [3.51, 1.75, 8.13], [3.51, 10.51, 8.97], [5.26, 1.75, 8.97], [5.26, 10.51, 9.81], [5.25, 10.5, 10.77], [3.5, 1.75, 11.25], [3.5, 1.75, 12.21], [3.5, 0.0, 13.05], [5.26, 1.75, 13.05], [5.26, 0.0, 13.89], [5.26, 0.0, 14.86], [3.5, 1.75, 15.33], [3.5, 1.75, 16.3], [3.5, 0.0, 17.14], [5.26, 1.75, 17.14], [5.26, 0.0, 17.98], [5.26, 0.0, 18.94], [3.5, 1.75, 19.42], [3.5, 1.75, 20.38], [3.5, 0.0, 21.23], [5.26, 1.75, 21.23], [5.26, 0.0, 22.07], [5.39, 10.51, 23.02], [3.71, 2.17, 23.3], [3.57, 1.86, 24.21], [3.15, 10.5, 24.03], [5.23, 1.72, 25.09], [5.34, 0.03, 26.32], [4.4, 0.24, 26.41], [3.5, 5.25, 7.17], [3.51, 5.25, 8.13], [3.51, 3.5, 8.97], [5.26, 5.25, 8.97], [5.26, 3.5, 9.81], [5.25, 3.49, 10.77], [3.5, 5.25, 11.25], [3.5, 5.26, 12.21], [3.5, 3.5, 13.05], [5.26, 5.26, 13.05], [5.26, 3.5, 13.89], [5.26, 3.5, 14.86], [3.5, 5.26, 15.33], [3.5, 5.26, 16.3], [3.5, 3.5, 17.14], [5.26, 5.26, 17.14], [5.26, 3.5, 17.98], [5.26, 3.5, 18.94], [3.5, 5.26, 19.42], [3.5, 5.26, 20.38], [3.5, 3.5, 21.23], [5.26, 5.26, 21.23], [5.26, 3.5, 22.07], [5.31, 3.57, 23.02], [3.59, 5.28, 23.5], [3.56, 5.26, 24.46], [3.55, 3.5, 25.21], [5.28, 5.25, 25.25], [5.33, 3.35, 26.16], [5.03, 3.77, 27.0], [3.5, 8.75, 7.17], [3.51, 8.76, 8.13], [3.51, 7.01, 8.97], [5.26, 8.76, 8.97], [5.26, 7.01, 9.81], [5.25, 7.0, 10.77], [3.5, 8.76, 11.25], [3.5, 8.76, 12.21], [3.5, 7.01, 13.05], [5.26, 8.76, 13.05], [5.26, 7.01, 13.89], [5.26, 7.01, 14.86], [3.5, 8.76, 15.33], [3.5, 8.76, 16.3], [3.5, 7.01, 17.14], [5.26, 8.76, 17.14], [5.26, 7.01, 17.98], [5.26, 7.01, 18.94], [3.5, 8.76, 19.42], [3.5, 8.76, 20.38], [3.5, 7.01, 21.23], [5.26, 8.76, 21.23], [5.26, 7.01, 22.07], [5.3, 6.96, 23.03], [3.7, 8.32, 23.37], [3.57, 8.64, 24.27], [3.54, 7.0, 25.28], [5.23, 8.84, 25.19], [5.21, 7.17, 26.26], [5.31, 6.57, 27.03], [7.01, 6.85, 37.63], [5.84, 10.35, 37.34], [4.67, 8.6, 34.57], [1.17, 8.6, 34.73], [0.02, 6.91, 31.76], [6.01, 10.48, 31.32], [4.76, 8.71, 28.34], [1.22, 9.03, 29.18], [2.33, 10.35, 37.63], [1.17, 3.34, 37.34], [7.0, 1.59, 34.57], [3.5, 1.59, 34.73], [2.47, 10.3, 31.93], [0.89, 3.21, 31.18], [6.28, 1.75, 28.12], [2.76, 1.5, 29.13], [4.67, 3.34, 37.63], [3.5, 6.85, 37.34], [2.33, 5.1, 34.57], [5.84, 5.1, 34.73], [4.44, 3.31, 31.73], [3.52, 6.87, 31.29], [2.03, 5.24, 28.28], [5.56, 5.23, 29.3]], "relaxed_positions_A": [[7.01, 1.74, 7.17], [0.0, 1.75, 8.13], [0.0, 10.51, 8.97], [1.75, 1.75, 8.97], [1.76, 10.51, 9.81], [1.74, 10.5, 10.77], [7.0, 1.75, 11.25], [0.0, 1.75, 12.21], [0.0, 0.0, 13.05], [1.75, 1.75, 13.05], [1.75, 0.0, 13.89], [1.75, 0.0, 14.86], [0.0, 1.75, 15.33], [0.0, 1.75, 16.3], [0.0, 0.0, 17.14], [1.75, 1.75, 17.14], [1.75, 0.0, 17.98], [1.75, 0.0, 18.94], [0.0, 1.75, 19.42], [0.0, 1.75, 20.38], [0.0, 0.0, 21.23], [1.75, 1.75, 21.23], [1.75, 0.0, 22.07], [1.68, 10.51, 23.03], [6.93, 1.84, 23.46], [6.97, 1.8, 24.42], [0.01, 10.52, 25.26], [1.78, 1.78, 25.1], [1.82, 0.02, 25.8], [1.97, 0.04, 26.76], [7.01, 5.25, 7.17], [0.0, 5.25, 8.13], [0.0, 3.5, 8.97], [1.75, 5.25, 8.97], [1.76, 3.5, 9.81], [1.74, 3.49, 10.77], [7.0, 5.25, 11.25], [0.0, 5.26, 12.21], [0.0, 3.5, 13.05], [1.75, 5.26, 13.05], [1.75, 3.5, 13.89], [1.75, 3.5, 14.86], [0.0, 5.26, 15.33], [0.0, 5.26, 16.3], [0.0, 3.5, 17.14], [1.75, 5.26, 17.14], [1.75, 3.5, 17.98], [1.75, 3.5, 18.94], [0.0, 5.26, 19.42], [0.0, 5.26, 20.38], [0.0, 3.5, 21.23], [1.75, 5.26, 21.23], [1.75, 3.5, 22.07], [1.76, 3.5, 23.03], [6.98, 5.31, 23.55], [7.0, 5.28, 24.51], [0.02, 3.53, 25.34], [1.77, 5.27, 25.26], [1.77, 3.57, 26.17], [1.96, 3.0, 26.96], [7.01, 8.75, 7.17], [0.0, 8.76, 8.13], [0.0, 7.01, 8.97], [1.75, 8.76, 8.97], [1.76, 7.01, 9.81], [1.74, 7.0, 10.77], [7.0, 8.76, 11.25], [0.0, 8.76, 12.21], [0.0, 7.01, 13.05], [1.75, 8.76, 13.05], [1.75, 7.01, 13.89], [1.75, 7.01, 14.86], [0.0, 8.76, 15.33], [0.0, 8.76, 16.3], [0.0, 7.01, 17.14], [1.75, 8.76, 17.14], [1.75, 7.01, 17.98], [1.75, 7.01, 18.94], [0.0, 8.76, 19.42], [0.0, 8.76, 20.38], [0.0, 7.01, 21.23], [1.75, 8.76, 21.23], [1.75, 7.01, 22.07], [1.76, 7.02, 23.03], [6.91, 8.67, 23.51], [6.97, 8.73, 24.46], [7.0, 7.03, 25.4], [1.78, 8.74, 25.17], [1.79, 6.92, 26.21], [1.61, 7.46, 27.02], [3.5, 1.74, 7.17], [3.51, 1.75, 8.13], [3.51, 10.51, 8.97], [5.26, 1.75, 8.97], [5.26, 10.51, 9.81], [5.25, 10.5, 10.77], [3.5, 1.75, 11.25], [3.5, 1.75, 12.21], [3.5, 0.0, 13.05], [5.26, 1.75, 13.05], [5.26, 0.0, 13.89], [5.26, 0.0, 14.86], [3.5, 1.75, 15.33], [3.5, 1.75, 16.3], [3.5, 0.0, 17.14], [5.26, 1.75, 17.14], [5.26, 0.0, 17.98], [5.26, 0.0, 18.94], [3.5, 1.75, 19.42], [3.5, 1.75, 20.38], [3.5, 0.0, 21.23], [5.26, 1.75, 21.23], [5.26, 0.0, 22.07], [5.3, 10.51, 23.03], [3.62, 2.01, 23.36], [3.55, 1.85, 24.31], [3.5, 10.52, 24.91], [5.24, 1.77, 25.2], [5.21, 0.05, 26.17], [4.52, 0.31, 26.82], [3.5, 5.25, 7.17], [3.51, 5.25, 8.13], [3.51, 3.5, 8.97], [5.26, 5.25, 8.97], [5.26, 3.5, 9.81], [5.25, 3.49, 10.77], [3.5, 5.25, 11.25], [3.5, 5.26, 12.21], [3.5, 3.5, 13.05], [5.26, 5.26, 13.05], [5.26, 3.5, 13.89], [5.26, 3.5, 14.86], [3.5, 5.26, 15.33], [3.5, 5.26, 16.3], [3.5, 3.5, 17.14], [5.26, 5.26, 17.14], [5.26, 3.5, 17.98], [5.26, 3.5, 18.94], [3.5, 5.26, 19.42], [3.5, 5.26, 20.38], [3.5, 3.5, 21.23], [5.26, 5.26, 21.23], [5.26, 3.5, 22.07], [5.29, 3.53, 23.03], [3.6, 5.29, 23.56], [3.55, 5.27, 24.52], [3.55, 3.5, 25.33], [5.28, 5.25, 25.38], [5.33, 3.39, 26.19], [5.03, 3.73, 27.06], [3.5, 8.75, 7.17], [3.51, 8.76, 8.13], [3.51, 7.01, 8.97], [5.26, 8.76, 8.97], [5.26, 7.01, 9.81], [5.25, 7.0, 10.77], [3.5, 8.76, 11.25], [3.5, 8.76, 12.21], [3.5, 7.01, 13.05], [5.26, 8.76, 13.05], [5.26, 7.01, 13.89], [5.26, 7.01, 14.86], [3.5, 8.76, 15.33], [3.5, 8.76, 16.3], [3.5, 7.01, 17.14], [5.26, 8.76, 17.14], [5.26, 7.01, 17.98], [5.26, 7.01, 18.94], [3.5, 8.76, 19.42], [3.5, 8.76, 20.38], [3.5, 7.01, 21.23], [5.26, 8.76, 21.23], [5.26, 7.01, 22.07], [5.28, 6.99, 23.03], [3.66, 8.48, 23.45], [3.57, 8.65, 24.39], [3.54, 6.99, 25.41], [5.26, 8.78, 25.33], [5.23, 7.12, 26.28], [5.52, 6.64, 27.1], [6.99, 6.86, 37.79], [5.82, 10.36, 37.51], [4.65, 8.61, 34.74], [1.15, 8.61, 34.9], [0.02, 6.9, 31.86], [5.98, 10.48, 31.45], [4.68, 8.62, 28.58], [1.15, 9.03, 29.23], [2.31, 10.36, 37.79], [1.15, 3.35, 37.51], [6.98, 1.6, 34.74], [3.48, 1.6, 34.9], [2.45, 10.32, 32.04], [0.9, 3.18, 31.34], [6.36, 1.79, 28.36], [2.85, 1.51, 29.15], [4.65, 3.35, 37.79], [3.48, 6.86, 37.51], [2.31, 5.11, 34.74], [5.82, 5.11, 34.9], [4.43, 3.31, 31.88], [3.52, 6.87, 31.46], [1.99, 5.23, 28.46], [5.52, 5.18, 29.36]], "largest_force_eV_per_A": 0.053}, "notes_on_the_results": {"warnings": ["The slab of LiOH carries a field, by which its levels are put 0.14 eV lower at the interface than in its middle. The values are less sure for that.", "In the joined cell, through much of the slab of SrMg, some distances between neighbours have changed by about 0.3 Å beyond any strain, so it may no longer have the structure that is named."]}, "run_times": ["structure search with the learned potential PET-MAD and D3 (204 atoms): 695 s on 16 vCPUs (AMD EPYC).", "r²SCAN+rVV10 potentials and edges of a bulk crystal in our DFT code (6 atoms): 3 s on 16 vCPUs (AMD EPYC).", "HSE06 band edges of a bulk crystal in our DFT code (6 atoms): 5 s on 16 vCPUs (AMD EPYC).", "r²SCAN+rVV10 relaxation of a slab in our DFT code (204 atoms): 1,185 s on 16 vCPUs (Intel Xeon).", "r²SCAN+rVV10 single point of a slab in our DFT code, 2 runs (180 to 204 atoms): 143 to 629 s each on 16 vCPUs (Intel Xeon).", "r²SCAN+rVV10 relaxation of a slab in our DFT code (180 atoms): 102 s on 16 vCPUs (Intel Xeon).", "r²SCAN+rVV10 relaxation of a slab in our DFT code (24 atoms): 73 s on 16 vCPUs (Intel Xeon).", "r²SCAN+rVV10 single point of a slab in our DFT code (24 atoms): 88 s on 16 vCPUs (Intel Xeon)."]}